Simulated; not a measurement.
{"material": "P-3m1 Ti₂O(10-10) on Cmcm Ta₃N₅(110)", "family": "metals on semiconductors and insulators", "design": {"substrate": "Ta3N5", "film": "Ti2O", "fit": 1}, "method": "One abrupt interface between two stoichiometric slabs in vacuum, at 0 K, with the film strained to the substrate. Indices are on the axes of each space group's standard setting. Each crystal was relaxed beforehand in r²SCAN+rVV10 in VASP. The learned potential PET-MAD ranked its faces and endings, and with D3 chose the arrangement, and but for magnetic metals and some other magnets set the film's thinning and inner displacements and each slab's far face, which DFT holds as they are. r²SCAN+rVV10 in our DFT code (PAW, 480 eV, dipole correction) relaxed up to 6 Å on each side of the interface, and the same atoms of each slab alone, for up to three pairs of endings. The values are those of the pair with the highest work of separation less the cost of its two cuts, which is the potential's less what the bare slabs gain in DFT. Band edges are those of the unstrained bulk crystals in HSE06, plus any spin–orbit shift from r²SCAN in VASP, lined up by the atoms' potentials in each slab's middle, and followed to the interface along any field there.", "check_against_measurements": {"summary": "The barriers were compared with published measurements on 249 pairs, whatever face was measured and with a pair's two barriers related by its measured gap, and were 0.45 eV off for electrons and 0.53 for holes (root mean square), with the largest misses on wide gaps. Their differences between two substrates under one metal beat predicting none, though for electrons only narrowly without the gaps of over 5 eV, but those between two metals on one substrate didn't: they were 0.44 eV off against 0.38, though 70% of those measured at 0.2 eV or more had the right sign. The works were compared with those of 62 pairs, mostly from liquid drops on ceramics or glass and then raised by 28% (the median by which the solid metals' calculated surface energies exceed their liquids' measured surface tensions), and were 0.76 J/m² too high on average, most of all on nitrides, SiC and diamond, and their differences were worse than predicting none (1.04 against 0.54 J/m²). The dipole is unchecked. Where two metals' barriers were calculated to differ by 0.65 eV or more, the measured difference was typically a third of that, so a ranking of metals is the calculation's, and may not hold in real contacts. The 25 electron barriers that were calculated at 0.6 eV or less, with 1.5 eV or more for holes, were 0.5 eV too low on average. About a fifth of the library was added after this comparison: most of its magnets, ordered alloys and semimetals, every crystal of over 24 atoms, and those with Pr, Nd or a noble gas. Eleven electron barriers with those metals, seven of them Cr's, were then 0.77 eV off, or 0.43 without Cr on BN, which was 2.2 eV too low. Three more were stopped unfinished.", "properties": {"electron barrier": {"bar": "missed, with an error in a change of substrate of 0.63 eV, against a bar of 0.40 and 1.31 for predicting no change", "least_change_taken_as_resolved": "0.65 eV"}, "hole barrier": {"bar": "missed, with an error in a change of substrate of 0.80 eV, against a bar of 0.40 and 1.71 for predicting no change", "least_change_taken_as_resolved": "0.8 eV"}}, "failed": {"a barrier's change between two metals on one substrate": "an error of 0.44 eV, against a bar of 0.40 and 0.38 for predicting no change", "work of separation": "an error in a change of 1.04 J/m², against a bar of 0.45 and 0.54 for predicting no change"}}, "known_limit": "Against measurements of liquid metals on crystals with a gap, this method's works of separation did worse than predicting no change. They are those of ideal, clean faces, and can be many times the measured ones, above all on diamond, SiC and nitrides. Our DFT code often warns that a k-mesh, which is shifted off Γ, lacks the crystal's symmetry. For 107 bulk crystals with that warning, the HSE06 gaps were within 0.1 eV of VASP's. Its effect on the slabs is untested.", "warnings": ["Nothing tests how far the two crystals would react in time, or whether this interface could be grown. Other faces, endings or oxygen contents can give very different values."], "caution": "Some of these results are doubtful; see the notes after them.", "substrate": {"formula": "Ta3N5", "space_group": "Cmcm", "lattice_lengths_A": [3.874, 10.24, 10.272], "face": "(110)", "cells_in_the_ending": 1, "outer_planes_before_relaxing": "N₃, Ta₃ at 0.6 Å, N₂ at 0.9 Å, N₂ at 1.3 Å", "on_the_relaxed_bare_face": "each element's outermost atom lies at a depth of 0.0 Å for N and 0.5 Å for Ta", "hse06_gap_eV": 2.24, "r2scan_rvv10_gap_without_spin_orbit_coupling_eV": 1.58, "spin_orbit_coupling_included": true, "bare_ionisation_energy_eV": 6.24, "bare_electron_affinity_eV": 4.01}, "film": {"formula": "Ti2O", "space_group": "P-3m1", "lattice_lengths_A": [2.948, 2.948, 4.814], "face": "(10-10)", "cells_in_the_ending": 1, "outer_planes_before_relaxing": "Ti, Ti at 0.9 Å, O at 1.7 Å, Ti at 2.6 Å", "on_the_relaxed_bare_face": "each element's outermost atom lies at a depth of 0.0 Å for Ti and 1.7 Å for O", "note": "The lattice lengths are the unstrained crystal's, and the bare levels the strained film's.", "bare_work_function_eV": 3.7}, "fit": "4 cells of Ti₂O(10-10) on 1 of Ta₃N₅(110), with [1-21-3] along [1-10], in 56.2 Å² and 172 atoms; the film is strained by +3.2% and −4.0% in the plane and +0.6% along its normal", "values": {"electron_barrier_eV": 0.39, "hole_barrier_eV": 1.84, "work_of_separation_J_per_m2": 4.18, "shortest_distance_across_A": 1.94, "interface_dipole_eV": -0.7}, "standard_errors": {}, "definitions": {"electron_barrier_eV": "The substrate's conduction edge less the Fermi level.", "hole_barrier_eV": "The Fermi level less the substrate's valence edge.", "work_of_separation_J_per_m2": "The energy to part the interface into two relaxed slabs, with the film still strained.", "shortest_distance_across_A": "The shortest distance between an atom of the substrate and one of the film.", "interface_dipole_eV": "How far joining raises the film's levels against the substrate's, from where a common vacuum level puts them."}, "search": ["the learned potential PET-MAD, with D3's dispersion, relaxed 32 placings of 2 pairs of endings, and has a work of separation of 4.42 J/m² for this one", "Ta₃N₅ ends, before relaxing and in one cell of its face, in N₃, Ta₃ at 0.6 Å, N₂ at 0.9 Å, N₂ at 1.3 Å", "Ti₂O ends, before relaxing and in one cell of its face, in Ti, Ti at 0.9 Å, O at 1.7 Å, Ti at 2.6 Å"], "other_endings": [], "bonding": "shortest distance across 1.94 Å (Ti–N, the film's atom first); contacts within 1.17 times their covalent radii and 0.7 Å of both atoms' shortest: Ti–N 26.7 per nm² at 1.94–2.44 Å, Ti–Ta 5.3 per nm² at 2.65–2.81 Å", "structure": {"cell_A": [[5.474, 0.0, 0.0], [0.0, 10.272, 0.0], [0.0, 0.0, 50.4]], "symbols": "N N N Ta Ta Ta N N N N Ta Ta Ta N N N N N N Ta Ta Ta N N N N Ta Ta Ta N N N N N N Ta Ta Ta N N N N Ta Ta Ta N N N N N N Ta Ta Ta N N N N Ta Ta Ta N N N N N N Ta Ta Ta N N N N Ta Ta Ta N N N N N N Ta Ta Ta N N N N Ta Ta Ta N N N N N N Ta Ta Ta N N N N Ta Ta Ta N N N O Ti Ti O Ti Ti O Ti Ti O Ti Ti O Ti Ti O Ti Ti O Ti Ti O Ti Ti O Ti Ti O Ti Ti O Ti Ti O Ti Ti O Ti Ti O Ti Ti O Ti Ti O Ti Ti O Ti Ti O Ti Ti O Ti Ti O Ti Ti", "substrate_atoms": 112, "positions_from_the_learned_potential_A": [[0.02, 9.51, 6.86], [0.02, 5.9, 6.86], [0.72, 2.57, 7.16], [0.86, 7.7, 7.4], [1.36, 4.5, 7.58], [1.37, 0.64, 7.58], [2.43, 9.01, 7.7], [2.42, 6.4, 7.7], [3.3, 1.21, 8.06], [3.3, 3.93, 8.06], [4.07, 5.76, 8.34], [4.07, 9.65, 8.34], [4.64, 2.57, 8.62], [5.16, 7.7, 8.89], [0.37, 0.75, 9.15], [0.37, 4.38, 9.15], [3.91, 9.51, 10.45], [3.91, 5.9, 10.45], [4.57, 2.57, 10.71], [4.96, 7.7, 10.91], [0.09, 4.53, 11.14], [0.09, 0.61, 11.14], [0.92, 9.05, 11.5], [0.92, 6.36, 11.49], [1.83, 1.22, 11.76], [1.83, 3.91, 11.76], [2.66, 5.75, 12.08], [2.66, 9.66, 12.08], [3.27, 2.57, 12.3], [3.65, 7.7, 12.45], [4.33, 0.76, 12.71], [4.33, 4.38, 12.71], [2.53, 9.52, 14.1], [2.53, 5.89, 14.1], [3.21, 2.57, 14.36], [3.6, 7.7, 14.5], [4.2, 4.52, 14.73], [4.2, 0.62, 14.73], [5.03, 9.05, 15.04], [5.03, 6.36, 15.04], [0.46, 1.22, 15.39], [0.46, 3.91, 15.39], [1.29, 5.75, 15.7], [1.29, 9.66, 15.7], [1.89, 2.57, 15.93], [2.28, 7.7, 16.07], [2.96, 0.76, 16.33], [2.96, 4.38, 16.33], [1.16, 9.52, 17.72], [1.16, 5.89, 17.72], [1.84, 2.57, 17.98], [2.23, 7.7, 18.12], [2.83, 4.52, 18.35], [2.83, 0.62, 18.35], [3.66, 9.05, 18.67], [3.66, 6.36, 18.67], [4.56, 1.22, 19.01], [4.56, 3.91, 19.01], [5.39, 5.75, 19.32], [5.39, 9.66, 19.32], [0.52, 2.57, 19.55], [0.91, 7.7, 19.7], [1.59, 0.76, 19.96], [1.59, 4.38, 19.96], [5.26, 9.52, 21.34], [5.26, 5.89, 21.34], [0.47, 2.57, 21.6], [0.86, 7.7, 21.75], [1.46, 4.52, 21.98], [1.46, 0.62, 21.98], [2.29, 9.05, 22.29], [2.29, 6.36, 22.29], [3.19, 1.22, 22.63], [3.19, 3.91, 22.63], [4.02, 5.75, 22.95], [4.02, 9.66, 22.95], [4.63, 2.57, 23.18], [5.01, 7.7, 23.32], [0.22, 0.76, 23.58], [0.22, 4.38, 23.58], [3.89, 9.52, 24.97], [3.89, 5.89, 24.97], [4.58, 2.57, 25.23], [4.96, 7.7, 25.37], [0.09, 4.52, 25.6], [0.09, 0.62, 25.6], [0.92, 9.05, 25.9], [0.91, 6.36, 25.93], [1.83, 1.22, 26.26], [1.8, 3.91, 26.27], [2.66, 5.78, 26.58], [2.66, 9.65, 26.52], [3.28, 2.59, 26.75], [3.65, 7.68, 26.96], [4.35, 0.73, 27.17], [4.25, 4.44, 27.22], [2.53, 9.5, 28.54], [2.35, 5.96, 28.69], [3.35, 2.53, 28.81], [3.4, 7.7, 29.03], [3.8, 4.48, 29.25], [4.29, 0.44, 29.14], [5.12, 8.76, 29.5], [4.24, 6.65, 30.88], [0.48, 1.34, 29.9], [0.14, 4.63, 29.85], [0.6, 6.64, 29.97], [1.34, 9.69, 30.16], [2.26, 2.17, 30.44], [2.08, 7.94, 30.92], [3.32, 0.39, 31.01], [2.68, 4.15, 31.03], [2.98, 9.57, 43.54], [1.36, 8.8, 42.88], [4.17, 8.85, 42.12], [3.69, 0.5, 41.19], [0.47, 7.56, 40.35], [3.38, 7.54, 39.47], [2.91, 9.45, 38.65], [1.11, 8.8, 37.82], [4.02, 8.78, 36.9], [3.57, 0.41, 36.08], [0.37, 7.48, 35.29], [3.29, 7.44, 34.36], [2.89, 9.28, 33.51], [1.07, 8.64, 32.74], [3.98, 8.7, 31.61], [4.34, 1.87, 43.54], [2.73, 1.09, 42.88], [0.07, 1.14, 42.12], [5.06, 3.06, 41.19], [1.84, 10.12, 40.35], [4.75, 10.11, 39.47], [4.28, 1.74, 38.65], [2.47, 1.09, 37.82], [5.38, 1.08, 36.9], [4.9, 2.98, 36.08], [1.74, 10.02, 35.3], [4.68, 10.02, 34.32], [4.11, 1.69, 33.57], [2.33, 0.89, 32.81], [5.11, 1.17, 31.81], [0.24, 4.43, 43.54], [4.09, 3.66, 42.88], [1.43, 3.71, 42.12], [0.95, 5.63, 41.19], [3.21, 2.42, 40.35], [0.64, 2.4, 39.47], [0.18, 4.31, 38.65], [3.84, 3.66, 37.82], [1.25, 3.64, 36.92], [0.8, 5.56, 36.09], [3.05, 2.33, 35.3], [0.49, 2.38, 34.31], [5.41, 4.3, 33.53], [3.57, 3.55, 32.73], [0.73, 4.02, 31.59], [1.61, 7.0, 43.54], [5.46, 6.23, 42.88], [2.8, 6.28, 42.12], [2.32, 8.2, 41.19], [4.58, 4.99, 40.35], [2.01, 4.97, 39.47], [1.54, 6.88, 38.65], [5.21, 6.23, 37.82], [2.63, 6.2, 36.93], [2.2, 8.11, 36.08], [4.43, 4.9, 35.29], [1.83, 4.88, 34.37], [1.46, 6.77, 33.54], [5.12, 6.18, 32.71], [2.54, 6.14, 31.8]], "relaxed_positions_A": [[0.02, 9.51, 6.86], [0.02, 5.9, 6.86], [0.72, 2.57, 7.16], [0.86, 7.7, 7.4], [1.36, 4.5, 7.58], [1.37, 0.64, 7.58], [2.43, 9.01, 7.7], [2.42, 6.4, 7.7], [3.3, 1.21, 8.06], [3.3, 3.93, 8.06], [4.07, 5.76, 8.34], [4.07, 9.65, 8.34], [4.64, 2.57, 8.62], [5.16, 7.7, 8.89], [0.37, 0.75, 9.15], [0.37, 4.38, 9.15], [3.91, 9.51, 10.45], [3.91, 5.9, 10.45], [4.57, 2.57, 10.71], [4.96, 7.7, 10.91], [0.09, 4.53, 11.14], [0.09, 0.61, 11.14], [0.92, 9.05, 11.5], [0.92, 6.36, 11.49], [1.83, 1.22, 11.76], [1.83, 3.91, 11.76], [2.66, 5.75, 12.08], [2.66, 9.66, 12.08], [3.27, 2.57, 12.3], [3.65, 7.7, 12.45], [4.33, 0.76, 12.71], [4.33, 4.38, 12.71], [2.53, 9.52, 14.1], [2.53, 5.89, 14.1], [3.21, 2.57, 14.36], [3.6, 7.7, 14.5], [4.2, 4.52, 14.73], [4.2, 0.62, 14.73], [5.03, 9.05, 15.04], [5.03, 6.36, 15.04], [0.46, 1.22, 15.39], [0.46, 3.91, 15.39], [1.29, 5.75, 15.7], [1.29, 9.66, 15.7], [1.89, 2.57, 15.93], [2.28, 7.7, 16.07], [2.96, 0.76, 16.33], [2.96, 4.38, 16.33], [1.16, 9.52, 17.72], [1.16, 5.89, 17.72], [1.84, 2.57, 17.98], [2.23, 7.7, 18.12], [2.83, 4.52, 18.35], [2.83, 0.62, 18.35], [3.66, 9.05, 18.67], [3.66, 6.36, 18.67], [4.56, 1.22, 19.01], [4.56, 3.91, 19.01], [5.39, 5.75, 19.32], [5.39, 9.66, 19.32], [0.52, 2.57, 19.55], [0.91, 7.7, 19.7], [1.59, 0.76, 19.96], [1.59, 4.38, 19.96], [5.26, 9.52, 21.34], [5.26, 5.89, 21.34], [0.47, 2.57, 21.6], [0.86, 7.7, 21.75], [1.46, 4.52, 21.98], [1.46, 0.62, 21.98], [2.29, 9.05, 22.29], [2.29, 6.36, 22.29], [3.19, 1.22, 22.63], [3.19, 3.91, 22.63], [4.02, 5.75, 22.95], [4.02, 9.66, 22.95], [4.63, 2.57, 23.18], [5.01, 7.7, 23.32], [0.22, 0.76, 23.58], [0.22, 4.38, 23.58], [3.89, 9.52, 24.97], [3.89, 5.89, 24.97], [4.58, 2.57, 25.23], [4.96, 7.7, 25.37], [0.09, 4.52, 25.6], [0.09, 0.62, 25.6], [0.92, 9.04, 25.89], [0.91, 6.35, 25.93], [1.83, 1.21, 26.28], [1.81, 3.9, 26.27], [2.67, 5.78, 26.58], [2.65, 9.63, 26.52], [3.27, 2.59, 26.77], [3.65, 7.67, 26.95], [4.34, 0.72, 27.15], [4.26, 4.44, 27.23], [2.56, 9.51, 28.55], [2.38, 5.97, 28.69], [3.39, 2.52, 28.83], [3.43, 7.68, 29.07], [3.81, 4.5, 29.29], [4.26, 0.49, 29.11], [5.14, 8.79, 29.46], [4.22, 6.67, 30.88], [0.47, 1.29, 29.9], [0.16, 4.64, 29.88], [0.58, 6.66, 29.98], [1.35, 9.7, 30.15], [2.22, 2.22, 30.46], [2.09, 7.96, 30.93], [3.33, 0.42, 31.01], [2.67, 4.17, 31.03], [2.96, 9.6, 43.59], [1.35, 8.82, 42.92], [4.16, 8.88, 42.17], [3.68, 0.52, 41.24], [0.46, 7.58, 40.39], [3.37, 7.57, 39.52], [2.9, 9.47, 38.7], [1.1, 8.82, 37.87], [4.02, 8.79, 36.95], [3.56, 0.43, 36.12], [0.36, 7.5, 35.33], [3.3, 7.48, 34.37], [2.83, 9.35, 33.6], [1.04, 8.67, 32.74], [3.99, 8.76, 31.6], [4.33, 1.89, 43.59], [2.72, 1.12, 42.92], [0.05, 1.17, 42.17], [5.05, 3.09, 41.24], [1.83, 10.15, 40.39], [4.74, 10.13, 39.52], [4.27, 1.77, 38.7], [2.46, 1.12, 37.87], [5.38, 1.09, 36.94], [4.91, 3.0, 36.11], [1.72, 10.07, 35.32], [4.66, 10.03, 34.36], [4.13, 1.69, 33.62], [2.37, 0.95, 32.79], [5.1, 1.21, 31.81], [0.23, 4.46, 43.59], [4.08, 3.69, 42.92], [1.42, 3.74, 42.17], [0.94, 5.66, 41.24], [3.2, 2.45, 40.39], [0.63, 2.43, 39.52], [0.17, 4.34, 38.7], [3.83, 3.69, 37.87], [1.26, 3.65, 36.95], [0.8, 5.58, 36.13], [3.06, 2.36, 35.32], [0.5, 2.39, 34.34], [5.43, 4.32, 33.6], [3.57, 3.57, 32.74], [0.71, 4.05, 31.64], [1.6, 7.03, 43.59], [5.45, 6.26, 42.92], [2.79, 6.31, 42.17], [2.31, 8.23, 41.24], [4.57, 5.02, 40.39], [2.0, 5.0, 39.52], [1.53, 6.91, 38.7], [5.2, 6.26, 37.87], [2.63, 6.22, 36.96], [2.2, 8.14, 36.12], [4.42, 4.94, 35.31], [1.84, 4.92, 34.39], [1.45, 6.82, 33.6], [5.09, 6.24, 32.73], [2.52, 6.19, 31.84]], "largest_force_eV_per_A": 0.072}, "notes_on_the_results": {"warnings": ["The joined cell has rearranged, moving an atom of N in Ta₃N₅ by 1.6 Å, and another search could end elsewhere."]}, "run_times": ["structure search with the learned potential PET-MAD and D3 (172 atoms): 427 s on 16 vCPUs (AMD EPYC).", "r²SCAN+rVV10 potentials and edges of a bulk crystal in our DFT code (16 atoms): 6 s on 16 vCPUs (AMD EPYC).", "HSE06 band edges of a bulk crystal in our DFT code (16 atoms): 13 s on 16 vCPUs (AMD EPYC).", "r²SCAN+rVV10 relaxation of a slab in our DFT code, 3 runs (60 to 172 atoms): 101 to 459 s each on 16 vCPUs (AMD EPYC, Intel Xeon).", "r²SCAN+rVV10 single point of a slab in our DFT code (172 atoms): 255 s on 60 vCPUs (Intel Xeon).", "r²SCAN+rVV10 single point of a slab in our DFT code, 2 runs (60 to 112 atoms): 121 to 154 s each on 16 vCPUs (Intel Xeon)."]}